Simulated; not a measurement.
{"formula": "Ca8NiAu2", "space_group": "C2/m", "property": "orbital make-up of the electronic states", "method": {"name": "r²SCAN, with Löwdin's projections of the states", "program": "our DFT code", "known_error": "In our tests on 61 crystals, our DFT code and VASP agreed within 0.05 eV on a centre and 1 point on a share nine times in ten, but another choice of orbitals often changes a share by 10 to 60% of itself, and typically moves a centre by 0.1 eV, or by 0.3 for an early metal's d and 0.7 for a metal's p."}, "notes": ["Our DFT code projects the states on free atoms' orbitals, made orthogonal by Löwdin's method, and our own script averages over energy, so counts and shares are approximate.", "A shell's centre is the mean energy of the middle 80% of its filled states, over all its element's atoms, and its marks are the means around their 10% and 90% points. Its count includes its share of the bonds, so a formally empty shell has one too.", "Energies are from the Fermi level, and states are counted down to −12 eV. A shell may have gaps between its marks, so its centre is a mean and needn't be a level. Weight in a distant band can pull a mark far out, and the centre too.", "Densities of states are of both spins, and are converged to about 5%, except beside narrow peaks and in dips. Those at the Fermi level are averaged over about 0.1 eV, so beside a steep edge they take in its tail.", "The empty d shell of Ca is projected on for the shares, and not for the counts.", "The d shell of Ca is wide enough to take in part of the neighbours' states, so its weight at the Fermi level can be too high.", "These states are calculated without spin–orbit coupling, which would split Au 5d."], "caution": "Some of these results are doubtful; see the notes after them.", "values": {"filled_shells": {"Ni 3d": {"electrons_per_atom": 9.2, "centre_eV": -1.71, "lower_mark_eV": -1.9, "upper_mark_eV": -1.5}, "Au 5d": {"electrons_per_atom": 9.9, "centre_eV": -4.95, "lower_mark_eV": -5.1, "upper_mark_eV": -4.8}}, "states_at_the_fermi_level_per_eV_per_atom": 0.65, "mean_states_per_eV_per_atom_in_ranges_from_the_fermi_level": {"−1.5 to 0 eV": 0.53, "−0.3 to 0 eV": 0.56, "0 to 0.3 eV": 0.75, "0 to 1.5 eV": 1.03}, "shares_at_the_fermi_level_percent": {"Ca 3d": 53, "Ni 3d": 2, "Au 5d": 1, "the rest": 44}, "states_at_the_fermi_level_per_eV_per_atom_of_its_element": {"Ca 3d": 0.47, "Ni 3d": 0.17, "Au 5d": 0.028}}, "structure": {"cell": {"a": 12.554, "b": 9.087, "c": 6.796, "beta": 107.73}, "sites": [["Ca", "4i", 0.1309, 0, 0.7469], ["Ca", "4i", 0.4203, 0, 0.2192], ["Ca", "8j", 0.145, 0.2013, 0.2481], ["Ni", "2a", 0, 0, 0], ["Au", "4i", 0.3204, 0, 0.5678]], "relaxed_in": "r²SCAN", "starting_structure": "a guess, made by putting other elements into a known structure and scaling its cell"}, "ground_state": {"method": "r²SCAN", "program": "our DFT code", "energy_above_hull_meV_per_atom": 52, "magnetic_order": "none"}, "notes_on_the_results": {"notes": ["Within 1.5 eV of the Fermi level the density of states, per eV and atom and averaged over about 0.1 eV, is highest (1.26) at +1.45 eV. Within 1.5 eV of the Fermi level it is lowest (0.39) at −1.15 eV.", "The rest of the states lies in shells that aren't named, such as most elements' outer s, or in no orbital, as between the atoms. At the Fermi level it is so large that the named shells are a poor description. Most metals' empty p shells aren't projected on, so their neighbours' counts and shares take in part of that weight."]}, "run_times": {"this_property": ["Our DFT code, r²SCAN single point with density of states, 2 runs (11 atoms, 150 k-points, 810-point k-mesh for the density of states): 48 to 50 s each on 16 vCPUs (AMD EPYC).", "Of these, the runs added for the analysis of the shells (methods run: r²SCAN) used 13 vCPU-minutes.", "Of these, the runs added for the analysis of the Fermi level (methods run: r²SCAN) used 13 vCPU-minutes.", "A calculation may also rest on runs that weren't added for it."]}}